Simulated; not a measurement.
{"formula": "ReOBr4", "space_group": "I4/m", "property": "Bader charges", "method": {"name": "r²SCAN+rVV10, with Bader's analysis of the density", "program": "our DFT code", "known_error": "In our tests on over 100 crystals, our DFT code's and VASP's mean charges of an element differed by 0.01 e in the median, and by about 0.3 e at most, in perchlorates, where our DFT code's match a calculation with all the electrons."}, "notes": ["A Bader charge is not an oxidation state: in a salt it's usually smaller, and in an alloy it also counts how the atoms share the space.", "Our own script averages the atoms' charges, and gives any maximum of the density on a bond between two like atoms of a non-metal or metalloid to those atoms.", "Electrons between the atoms, as in an electride, count as an atom's unless the density has a maximum there.", "The values leave out spin–orbit coupling.", "The remaining notes are on the crystal's structure and ground state.", "Without a U, r²SCAN+rVV10 can turn an insulating oxide or halide with moments into a metal.", "The magnetic orders were compared without spin–orbit coupling, which is strong on Re, and can change which is lowest.", "r²SCAN+rVV10 can give a metal moments that are too large, or that the real one lacks, and can choose the wrong order."], "caution": "The crystal's structure or ground state is in some doubt; see the notes after the results.", "values": {"mean_charges_e": {"Re": 2.07, "O": -0.98, "Br": -0.27}, "mean_basin_volumes_Å3": {"Re": 12.3, "O": 12.1, "Br": 32.2}}, "structure": {"cell": {"a": 9.104, "c": 3.694}, "sites": [["Re", "2a", 0, 0, 0], ["O", "2b", 0, 0, 0.5], ["Br", "8h", 0.0689, 0.2613, 0]], "relaxed_in": "r²SCAN+rVV10", "starting_structure": "a guess, made by putting other elements into another crystal's structure, and relaxing or resizing it with learned potentials"}, "ground_state": {"method": "r²SCAN+rVV10", "program": "our DFT code", "energy_above_hull_meV_per_atom": 0, "magnetic_order": "ferromagnetic", "kind_of_order_is_decided_in_this_method": false}, "notes_on_the_results": {"notes": ["The remaining notes are on the crystal's structure and ground state.", "The magnetic order is undecided, since the lowest states are too close to rank with confidence.", "The Re ions lie on a symmetry axis and, by a rough count from the net moment, may have their d level partly filled. Uniform strains that split it led to no clearly lower state, but no run started from a Jahn–Teller distortion that alternates from ion to ion. So r²SCAN+rVV10 could have missed a gap that needs such a distortion, or an order of the orbitals or charges."]}, "run_times": {"this_property": ["Our DFT code, r²SCAN+rVV10 single point with Bader charges (6 atoms, 648 k-points, spin-polarised): 24 s on 16 vCPUs (AMD EPYC)."]}}